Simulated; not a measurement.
{"material": "Fm-3m MgS(100) on Pbcn CaNb₂O₆(010)", "family": "junctions of semiconductors and insulators", "design": {"substrate": "CaNb2O6", "film": "MgS", "fit": 1}, "method": "One abrupt interface between two stoichiometric slabs in vacuum, at 0 K, with the film strained to the substrate. Indices are on the axes of each space group's standard setting. Each crystal was relaxed beforehand in r²SCAN+rVV10 in VASP. The learned potential PET-MAD ranked its faces and endings, and with D3 chose the arrangement, and but for magnetic metals and some other magnets set the film's thinning and inner displacements and each slab's far face, which DFT holds as they are. r²SCAN+rVV10 in our DFT code (PAW, 480 eV, dipole correction) relaxed up to 6 Å on each side of the interface, and the same atoms of each slab alone, for up to three pairs of endings. The values are those of the pair with the highest work of separation less the cost of its two cuts, which is the potential's less what the bare slabs gain in DFT. Band edges are those of the unstrained bulk crystals in HSE06, plus any spin–orbit shift from r²SCAN in VASP, lined up by the atoms' potentials in each slab's middle, and followed to the interface along any field there.", "check_against_measurements": {"summary": "The valence offsets were compared with published measurements on 103 pairs, whatever face was measured, and the conduction offsets on 40, many of them derived from measured gaps. They were 0.91 and 0.93 eV off (root mean square). Half of the valence offsets were within 0.38 eV, but 19 missed by over 1 eV, and the worst by 3.9 eV. Sorted afterwards, those with a face that is said to be made neutral by a partly filled plane, or with a warning of a field, did no better than predicting no change, and those with a gap of over 6 eV were about 1.2 eV off. The work and the dipole are unchecked. About a fifth of the library was added after this comparison: most of its magnets, ordered alloys and semimetals, every crystal of over 24 atoms, and those with Pr, Nd or a noble gas.", "properties": {"valence offset": {"bar": "missed, with a mean error in a change of 0.92 eV, against a bar of 0.35 and 1.76 for predicting no change", "least_change_taken_as_resolved": "0.95 eV"}, "conduction offset": {"bar": "missed, with a mean error in a change of 0.70 eV, against a bar of 0.35 and 1.42 for predicting no change", "least_change_taken_as_resolved": "0.95 eV"}}}, "known_limit": "Our DFT code often warns that a k-mesh, which is shifted off Γ, lacks the crystal's symmetry. For 107 bulk crystals with that warning, the HSE06 gaps were within 0.1 eV of VASP's. Its effect on the slabs is untested.", "warnings": ["Only those faces of CaNb₂O₆ that have small cells were tried, so it may have one of lower energy.", "Nothing tests how far the two crystals would react in time, or whether this interface could be grown. Other faces, endings or oxygen contents can give very different values."], "substrate": {"formula": "CaNb2O6", "space_group": "Pbcn", "lattice_lengths_A": [14.981, 5.737, 5.206], "face": "(010)", "cells_in_the_ending": 1, "outer_planes_before_relaxing": "O₄, Nb₂O₂ at 0.5 Å, Ca₂ at 1.0 Å, Nb₂O₂ at 1.5 Å", "on_the_relaxed_bare_face": "each element's outermost atom lies at a depth of 0.0 Å for O, 1.0 Å for Ca and 1.0 Å for Nb", "hse06_gap_eV": 5.28, "r2scan_rvv10_gap_without_spin_orbit_coupling_eV": 4.18, "spin_orbit_coupling_included": true, "bare_ionisation_energy_eV": 8.63, "bare_electron_affinity_eV": 3.35}, "film": {"formula": "MgS", "space_group": "Fm-3m", "lattice_lengths_A": [5.18, 5.18, 5.18], "face": "(100)", "cells_in_the_ending": 1, "outer_planes_before_relaxing": "MgS, MgS at 2.6 Å", "on_the_relaxed_bare_face": "each element's outermost atom lies at a depth of 0.0 Å for S and 0.2 Å for Mg", "note": "The lattice lengths are the unstrained crystal's, and the bare levels the strained film's.", "hse06_gap_eV": 3.83, "r2scan_rvv10_gap_without_spin_orbit_coupling_eV": 3.46, "spin_orbit_coupling_included": false, "bare_ionisation_energy_eV": 6.01, "bare_electron_affinity_eV": 2.18}, "fit": "6 cells of MgS(100) on 1 of CaNb₂O₆(010), with [001] along [001], in 78.0 Å² and 210 atoms; the film is strained by +0.5% and −3.6% in the plane and +1.2% along its normal", "values": {"valence_offset_eV": 2.4, "conduction_offset_eV": 0.95, "work_of_separation_J_per_m2": 1.3, "shortest_distance_across_A": 1.98, "interface_dipole_eV": -0.23, "alignment": "staggered (type II), with the lower conduction edge in CaNb₂O₆ and the higher valence edge in MgS"}, "standard_errors": {}, "definitions": {"valence_offset_eV": "The film's valence edge less the substrate's.", "conduction_offset_eV": "The film's conduction edge less the substrate's.", "work_of_separation_J_per_m2": "The energy to part the interface into two relaxed slabs, with the film still strained.", "shortest_distance_across_A": "The shortest distance between an atom of the substrate and one of the film.", "interface_dipole_eV": "How far joining raises the film's levels against the substrate's, from where a common vacuum level puts them."}, "search": ["the learned potential PET-MAD, with D3's dispersion, relaxed 32 placings, and has a work of separation of 1.35 J/m² for this one", "CaNb₂O₆ ends, before relaxing and in one cell of its face, in O₄, Nb₂O₂ at 0.5 Å, Ca₂ at 1.0 Å, Nb₂O₂ at 1.5 Å", "MgS ends, before relaxing and in one cell of its face, in MgS, MgS at 2.6 Å"], "other_endings": [], "bonding": "shortest distance across 1.98 Å (Mg–O, the film's atom first); contacts within 1.17 times their covalent radii and 0.7 Å of both atoms' shortest: Mg–O 7.7 per nm² at 1.98–2.13 Å, S–Nb 3.8 per nm² at 2.80–3.15 Å, S–Ca 2.6 per nm² at 3.24–3.25 Å", "structure": {"cell_A": [[5.206, 0.0, 0.0], [0.0, 14.981, 0.0], [0.0, 0.0, 50.4]], "symbols": "O O O O O O Nb Nb Ca Ca Nb Nb O O O O O O O O O O O O Nb Nb Ca Ca Nb Nb O O O O O O O O O O O O Nb Nb Ca Ca Nb Nb O O O O O O O O O O O O Nb Nb Ca Ca Nb Nb O O O O O O O O O O O O Nb Nb Ca Ca Nb Nb O O O O O O O O O O O O Nb Nb Ca Ca Nb Nb O O O O O O O O O O O O Nb Nb Ca Ca Nb Nb O O O O O O Mg S Mg S Mg S Mg S Mg S Mg S Mg S Mg S Mg S Mg S Mg S Mg S Mg S Mg S Mg S Mg S Mg S Mg S Mg S Mg S Mg S Mg S Mg S Mg S Mg S Mg S Mg S Mg S Mg S Mg S Mg S Mg S Mg S Mg S Mg S Mg S Mg S Mg S Mg S Mg S Mg S Mg S", "substrate_atoms": 126, "positions_from_the_learned_potential_A": [[2.27, 13.39, 6.74], [0.32, 1.59, 6.74], [3.01, 8.97, 6.98], [4.8, 6.01, 6.99], [4.85, 11.35, 7.18], [2.95, 3.64, 7.18], [1.14, 12.49, 7.77], [1.45, 2.49, 7.77], [1.3, 7.49, 7.75], [3.9, 14.98, 7.94], [3.77, 10.05, 8.16], [4.03, 4.93, 8.17], [2.17, 11.18, 8.68], [0.43, 3.8, 8.68], [0.38, 13.77, 8.78], [2.22, 1.21, 8.78], [0.05, 9.01, 8.83], [2.56, 5.98, 8.83], [5.18, 6.03, 9.68], [2.63, 8.95, 9.68], [4.76, 1.37, 9.81], [3.04, 13.61, 9.8], [3.14, 3.83, 10.08], [4.67, 11.15, 10.08], [1.46, 5.07, 10.39], [1.15, 9.91, 10.38], [1.3, 14.98, 10.59], [3.9, 7.49, 10.9], [4.15, 2.49, 11.06], [3.66, 12.5, 11.06], [0.61, 3.67, 11.42], [2.0, 11.31, 11.41], [2.09, 6.21, 11.6], [0.51, 8.78, 11.6], [2.68, 1.48, 11.77], [5.13, 13.5, 11.77], [2.54, 13.5, 12.54], [0.06, 1.48, 12.54], [3.09, 8.82, 12.7], [4.72, 6.16, 12.7], [4.56, 11.34, 12.95], [3.25, 3.64, 12.95], [1.04, 12.51, 13.23], [1.56, 2.47, 13.23], [1.3, 7.49, 13.44], [3.9, 0.0, 13.74], [3.64, 9.96, 13.95], [4.16, 5.02, 13.95], [1.96, 11.13, 14.23], [0.65, 3.85, 14.23], [0.49, 13.65, 14.48], [2.11, 1.33, 14.48], [5.15, 8.97, 14.63], [2.66, 6.01, 14.63], [0.06, 6.01, 15.41], [2.54, 8.97, 15.41], [4.72, 1.33, 15.56], [3.09, 13.65, 15.56], [3.25, 3.85, 15.81], [4.56, 11.13, 15.81], [1.56, 5.02, 16.1], [1.04, 9.96, 16.1], [1.3, 0.0, 16.31], [3.9, 7.49, 16.6], [4.16, 2.47, 16.82], [3.64, 12.51, 16.82], [0.65, 3.64, 17.1], [1.96, 11.34, 17.1], [2.11, 6.16, 17.35], [0.49, 8.82, 17.35], [2.66, 1.48, 17.5], [5.15, 13.5, 17.5], [2.54, 13.5, 18.28], [0.06, 1.48, 18.28], [3.09, 8.82, 18.43], [4.72, 6.16, 18.43], [4.56, 11.34, 18.68], [3.25, 3.64, 18.68], [1.04, 12.51, 18.97], [1.56, 2.47, 18.97], [1.3, 7.49, 19.18], [3.9, 0.0, 19.47], [3.64, 9.96, 19.69], [4.16, 5.02, 19.69], [1.96, 11.13, 19.97], [0.65, 3.85, 19.97], [0.49, 13.65, 20.22], [2.11, 1.33, 20.22], [5.15, 8.97, 20.37], [2.66, 6.01, 20.37], [0.06, 6.01, 21.16], [2.54, 8.97, 21.16], [4.71, 1.31, 21.33], [3.1, 13.67, 21.32], [3.25, 3.84, 21.54], [4.56, 11.14, 21.54], [1.56, 5.01, 21.82], [1.05, 9.97, 21.82], [1.31, 14.98, 22.04], [3.91, 7.49, 22.32], [4.13, 2.46, 22.55], [3.68, 12.52, 22.55], [0.64, 3.64, 22.88], [1.97, 11.34, 22.88], [2.15, 6.17, 23.04], [0.46, 8.82, 23.05], [2.64, 1.5, 23.25], [5.17, 13.49, 23.25], [2.56, 13.5, 24.05], [0.05, 1.49, 24.05], [3.03, 8.83, 24.17], [4.78, 6.15, 24.17], [4.69, 11.27, 24.36], [3.12, 3.73, 24.36], [1.12, 12.43, 24.73], [1.48, 2.57, 24.73], [1.3, 7.49, 24.82], [3.9, 0.0, 25.15], [3.77, 9.92, 25.37], [4.03, 5.07, 25.37], [2.24, 11.26, 25.8], [0.37, 3.74, 25.8], [0.33, 13.54, 25.91], [2.28, 1.46, 25.92], [5.16, 8.9, 25.98], [2.66, 6.1, 25.98], [0.01, 8.75, 43.47], [2.61, 8.75, 43.66], [2.61, 8.75, 41.03], [2.61, 6.26, 40.94], [0.01, 8.75, 38.35], [2.61, 8.75, 38.35], [2.61, 8.75, 35.73], [2.61, 11.25, 35.73], [0.01, 8.75, 33.11], [2.61, 8.75, 33.11], [2.63, 8.78, 30.46], [0.02, 8.71, 30.49], [0.05, 8.75, 27.94], [2.63, 8.81, 27.74], [0.01, 13.75, 43.47], [2.61, 13.75, 43.66], [2.61, 13.75, 41.03], [2.61, 11.25, 40.94], [0.01, 13.75, 38.35], [2.61, 13.75, 38.35], [2.61, 13.75, 35.73], [2.61, 1.26, 35.73], [0.01, 13.75, 33.11], [2.61, 13.75, 33.11], [2.64, 13.76, 30.46], [0.03, 13.74, 30.55], [0.09, 13.72, 27.94], [2.68, 13.79, 27.92], [2.61, 11.25, 43.47], [0.01, 11.25, 43.66], [0.01, 11.25, 41.03], [0.01, 8.75, 40.94], [2.61, 11.25, 38.35], [0.01, 11.25, 38.35], [0.01, 11.25, 35.73], [0.01, 13.75, 35.73], [2.61, 11.25, 33.11], [0.01, 11.25, 33.11], [5.15, 11.25, 30.48], [2.55, 11.24, 30.52], [2.39, 11.35, 27.9], [5.04, 11.24, 27.96], [0.01, 3.76, 43.47], [2.61, 3.76, 43.66], [2.61, 3.76, 41.03], [2.61, 1.26, 40.94], [0.01, 3.76, 38.35], [2.61, 3.76, 38.35], [2.61, 3.76, 35.73], [2.61, 6.26, 35.73], [0.01, 3.76, 33.11], [2.61, 3.76, 33.11], [2.68, 3.76, 30.48], [0.07, 3.76, 30.52], [0.22, 3.65, 27.9], [2.78, 3.77, 27.96], [2.61, 1.26, 43.47], [0.01, 1.26, 43.66], [0.01, 1.26, 41.03], [0.01, 13.75, 40.94], [2.61, 1.26, 38.35], [0.01, 1.26, 38.35], [0.01, 1.26, 35.73], [0.01, 3.76, 35.73], [2.61, 1.26, 33.11], [0.01, 1.26, 33.11], [5.19, 1.25, 30.46], [2.59, 1.27, 30.55], [2.53, 1.29, 27.94], [5.14, 1.21, 27.92], [2.61, 6.26, 43.47], [0.01, 6.25, 43.66], [0.01, 6.26, 41.03], [0.01, 3.76, 40.94], [2.61, 6.26, 38.35], [0.01, 6.26, 38.35], [0.01, 6.26, 35.73], [0.01, 8.75, 35.73], [2.61, 6.26, 33.11], [0.01, 6.26, 33.11], [5.19, 6.22, 30.46], [2.6, 6.29, 30.49], [2.56, 6.26, 27.94], [5.2, 6.19, 27.75]], "relaxed_positions_A": [[2.27, 13.39, 6.74], [0.32, 1.59, 6.74], [3.01, 8.97, 6.98], [4.8, 6.01, 6.99], [4.85, 11.35, 7.18], [2.95, 3.64, 7.18], [1.14, 12.49, 7.77], [1.45, 2.49, 7.77], [1.3, 7.49, 7.75], [3.9, 14.98, 7.94], [3.77, 10.05, 8.16], [4.03, 4.93, 8.17], [2.17, 11.18, 8.68], [0.43, 3.8, 8.68], [0.38, 13.77, 8.78], [2.22, 1.21, 8.78], [0.05, 9.01, 8.83], [2.56, 5.98, 8.83], [5.18, 6.03, 9.68], [2.63, 8.95, 9.68], [4.76, 1.37, 9.81], [3.04, 13.61, 9.8], [3.14, 3.83, 10.08], [4.67, 11.15, 10.08], [1.46, 5.07, 10.39], [1.15, 9.91, 10.38], [1.3, 14.98, 10.59], [3.9, 7.49, 10.9], [4.15, 2.49, 11.06], [3.66, 12.5, 11.06], [0.61, 3.67, 11.42], [2.0, 11.31, 11.41], [2.09, 6.21, 11.6], [0.51, 8.78, 11.6], [2.68, 1.48, 11.77], [5.13, 13.5, 11.77], [2.54, 13.5, 12.54], [0.06, 1.48, 12.54], [3.09, 8.82, 12.7], [4.72, 6.16, 12.7], [4.56, 11.34, 12.95], [3.25, 3.64, 12.95], [1.04, 12.51, 13.23], [1.56, 2.47, 13.23], [1.3, 7.49, 13.44], [3.9, 0.0, 13.74], [3.64, 9.96, 13.95], [4.16, 5.02, 13.95], [1.96, 11.13, 14.23], [0.65, 3.85, 14.23], [0.49, 13.65, 14.48], [2.11, 1.33, 14.48], [5.15, 8.97, 14.63], [2.66, 6.01, 14.63], [0.06, 6.01, 15.41], [2.54, 8.97, 15.41], [4.72, 1.33, 15.56], [3.09, 13.65, 15.56], [3.25, 3.85, 15.81], [4.56, 11.13, 15.81], [1.56, 5.02, 16.1], [1.04, 9.96, 16.1], [1.3, 0.0, 16.31], [3.9, 7.49, 16.6], [4.16, 2.47, 16.82], [3.64, 12.51, 16.82], [0.65, 3.64, 17.1], [1.96, 11.34, 17.1], [2.11, 6.16, 17.35], [0.49, 8.82, 17.35], [2.66, 1.48, 17.5], [5.15, 13.5, 17.5], [2.54, 13.5, 18.28], [0.06, 1.48, 18.28], [3.09, 8.82, 18.43], [4.72, 6.16, 18.43], [4.56, 11.34, 18.68], [3.25, 3.64, 18.68], [1.04, 12.51, 18.97], [1.56, 2.47, 18.97], [1.3, 7.49, 19.18], [3.9, 0.0, 19.47], [3.64, 9.96, 19.69], [4.16, 5.02, 19.69], [1.96, 11.13, 19.97], [0.65, 3.85, 19.97], [0.49, 13.65, 20.22], [2.11, 1.33, 20.22], [5.15, 8.97, 20.37], [2.66, 6.01, 20.37], [0.06, 6.0, 21.15], [2.54, 8.98, 21.15], [4.71, 1.32, 21.32], [3.1, 13.66, 21.31], [3.24, 3.84, 21.54], [4.57, 11.14, 21.54], [1.56, 5.01, 21.84], [1.04, 9.98, 21.83], [1.3, 14.98, 22.06], [3.91, 7.49, 22.32], [4.14, 2.45, 22.56], [3.68, 12.53, 22.56], [0.63, 3.64, 22.87], [1.98, 11.34, 22.87], [2.15, 6.17, 23.05], [0.46, 8.82, 23.05], [2.64, 1.5, 23.24], [5.17, 13.48, 23.24], [2.56, 13.51, 24.04], [0.05, 1.48, 24.04], [3.03, 8.84, 24.17], [4.78, 6.15, 24.17], [4.69, 11.27, 24.37], [3.12, 3.72, 24.37], [1.11, 12.43, 24.74], [1.49, 2.56, 24.74], [1.3, 7.49, 24.84], [3.9, 0.0, 25.16], [3.77, 9.92, 25.38], [4.04, 5.07, 25.38], [2.24, 11.27, 25.79], [0.37, 3.72, 25.79], [0.34, 13.55, 25.91], [2.27, 1.45, 25.92], [5.16, 8.9, 25.97], [2.66, 6.09, 25.97], [0.01, 8.75, 43.49], [2.61, 8.75, 43.69], [2.61, 8.75, 41.05], [2.61, 6.25, 40.97], [0.01, 8.75, 38.38], [2.61, 8.75, 38.38], [2.61, 8.75, 35.76], [2.61, 11.25, 35.76], [0.01, 8.75, 33.14], [2.61, 8.75, 33.14], [2.63, 8.78, 30.52], [0.02, 8.7, 30.48], [0.05, 8.75, 27.94], [2.62, 8.81, 27.69], [0.01, 13.74, 43.49], [2.61, 13.74, 43.69], [2.61, 13.74, 41.05], [2.61, 11.24, 40.97], [0.01, 13.74, 38.38], [2.61, 13.74, 38.38], [2.61, 13.74, 35.76], [2.61, 1.26, 35.76], [0.01, 13.74, 33.14], [2.61, 13.74, 33.14], [2.64, 13.76, 30.49], [0.03, 13.73, 30.56], [0.09, 13.71, 27.96], [2.69, 13.79, 27.91], [2.61, 11.24, 43.49], [0.01, 11.24, 43.69], [0.01, 11.24, 41.05], [0.01, 8.75, 40.97], [2.61, 11.25, 38.38], [0.01, 11.25, 38.38], [0.01, 11.25, 35.76], [0.01, 13.74, 35.76], [2.61, 11.25, 33.14], [0.01, 11.25, 33.14], [5.14, 11.25, 30.5], [2.55, 11.23, 30.52], [2.4, 11.35, 27.91], [5.04, 11.24, 27.95], [0.01, 3.75, 43.49], [2.61, 3.75, 43.69], [2.61, 3.75, 41.05], [2.61, 1.26, 40.97], [0.01, 3.76, 38.38], [2.61, 3.76, 38.38], [2.61, 3.76, 35.76], [2.61, 6.25, 35.76], [0.01, 3.76, 33.14], [2.61, 3.76, 33.14], [2.68, 3.75, 30.5], [0.07, 3.77, 30.52], [0.22, 3.65, 27.91], [2.78, 3.76, 27.95], [2.61, 1.26, 43.49], [0.01, 1.26, 43.69], [0.01, 1.26, 41.05], [0.01, 13.74, 40.97], [2.61, 1.26, 38.38], [0.01, 1.26, 38.38], [0.01, 1.26, 35.76], [0.01, 3.76, 35.76], [2.61, 1.26, 33.14], [0.01, 1.26, 33.14], [5.18, 1.24, 30.49], [2.58, 1.27, 30.56], [2.52, 1.28, 27.96], [5.13, 1.21, 27.92], [2.61, 6.25, 43.49], [0.01, 6.25, 43.69], [0.01, 6.25, 41.05], [0.01, 3.75, 40.97], [2.61, 6.25, 38.38], [0.01, 6.25, 38.38], [0.01, 6.25, 35.76], [0.01, 8.75, 35.76], [2.61, 6.25, 33.14], [0.01, 6.25, 33.14], [5.19, 6.22, 30.52], [2.6, 6.3, 30.48], [2.56, 6.25, 27.94], [5.2, 6.19, 27.69]], "largest_force_eV_per_A": 0.038}, "run_times": ["structure search with the learned potential PET-MAD and D3 (210 atoms): 434 s on 16 vCPUs (AMD EPYC).", "r²SCAN+rVV10 potentials and edges of a bulk crystal in our DFT code, 2 runs (2 to 36 atoms): 3 to 12 s each on 16 vCPUs (AMD EPYC).", "HSE06 band edges of a bulk crystal in our DFT code (36 atoms): 21 s on 60 vCPUs (AMD EPYC).", "HSE06 band edges of a bulk crystal in our DFT code (2 atoms): 4 s on 16 vCPUs (AMD EPYC).", "r²SCAN+rVV10 relaxation of a slab in our DFT code, 3 runs (84 to 210 atoms): 79 to 1,727 s each on 16 vCPUs (Intel Xeon).", "r²SCAN+rVV10 single point of a slab in our DFT code, 3 runs (84 to 210 atoms): 32 to 487 s each on 16 vCPUs (Intel Xeon)."]}